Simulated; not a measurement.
{"series": "The size of Cu on a site of B in crystals with a gap, at the charge -1", "what_changes": "the host", "about": "These values are gathered from the members' own records, and the series may have further members that aren't given here. A pair of members is compared in the methods that have both. The methods disagree on it if two put it in opposite orders, each by more than any stated margin, and it's otherwise too close to tell if one is within that margin. Signs are counted likewise. A percentage is null where the mean size is within the margin. Agreement between methods doesn't show that they're right.", "quantities": [{"quantity": "the relaxation volume with the Fermi level tied to the valence band's edge, in Å³", "methods_and_checks": ["Plane-wave PAW DFT, from supercells' stresses, with each method on its own lattice. Against measurements, and as a share of their mean size, HSE06 missed the volumes of 12 dopants in Si, Ge, GaAs and diamond by 20% on average, the pressure shifts of 16 levels in Si, Ge, GaAs and InP by 19%, and the traceless dipoles of 6 defects in Si and diamond by 26%, with every clear sign right. Most of those levels' shifts are largely the band's own. No other host was checked, and so no oxide or nitride."], "members": [{"member": "zinc-blende BAs", "HSE06": 11.5, "DD-r²SCAN": 11.2, "r²SCAN": 11.2}, {"member": "zinc-blende BN", "HSE06": 9.4, "DD-r²SCAN": 9.5, "r²SCAN": 9.4}], "agreement": {"margin": 0.7, "all methods": {"on_each_member's_sign": {"agree": 2, "disagree": 0}, "on_each_pair's_order": {"agree": 1, "disagree": 0}}, "DD-r²SCAN against HSE06": {"on_each_member's_sign": {"agree": 2, "disagree": 0}, "on_each_pair's_order": {"agree": 1, "disagree": 0}, "mean_difference": -0.1, "mean_absolute_difference_as_percent_of_the_mean_size": 1.9, "mean_absolute_difference_in_changes_between_members_as_percent_of_their_mean_size": 19.0}, "r²SCAN against HSE06": {"on_each_member's_sign": {"agree": 2, "disagree": 0}, "on_each_pair's_order": {"agree": 1, "disagree": 0}, "mean_difference": -0.15, "mean_absolute_difference_as_percent_of_the_mean_size": 1.4, "mean_absolute_difference_in_changes_between_members_as_percent_of_their_mean_size": 14.3}}}]}